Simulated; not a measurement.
{"material": "perovskite SrTiO₃ with 4 Ca for Sr and 4 Zr for Ti in 8 formula units, with its cations in a quasi-random order, stress-free", "wanted": "its energy against competing phases", "series": ["perovskite SrTiO₃ with 4 M for Sr and 4 Zr for Ti in 8 formula units, with its cations in a quasi-random order, stress-free: M changes", "perovskite SrTiO₃ with n times 1 Ca for Sr and 1 Zr for Ti, with its cations in a quasi-random order, stress-free: the share changes", "perovskite SrTiO₃ with 4 Ca for Sr and 4 M for Ti in 8 formula units, with its cations in a quasi-random order, stress-free: M changes", "perovskite SrTiO₃ with 4 Ca for Sr in 8 formula units, made neutral, with its cations in a quasi-random order, stress-free: what makes it neutral changes", "perovskite ATiO₃ with 4 Ca for A and 4 Zr for Ti in 8 formula units, with its cations in a quasi-random order, stress-free: A changes"], "method": "Plane-wave PAW DFT in VASP 6.6.1 (a patched build, r10), at 0 K and without spin, in a neutral periodic cell, Sr₄Ca₄Ti₄Zr₄O₂₄. It has a cutoff of 600 eV, mostly the GW potentials, a correction for Pulay stress, and 8 k-points, moved a quarter of a step off Γ. Its cations' order is the one in that cell whose pair correlations are nearest to a random alloy's. The learned potential PET-MAD searched for distortions from 34 shaken starts, and PBEsol relaxed its lowest 3 minima and went on from the lowest. As the cell repeats, its added Ca and Zr atoms form an endless network of sites under 4 Å apart. Each functional relaxed the atoms and the lattice itself, and went on downhill wherever a vibration at Γ was unstable, alone or with a strain, whose stiffness was taken from the learned potential. So only distortions with this cell's period were tried. Each other phase has its own search and relaxations, in a cell and on a k-mesh of its own. HSE06's energies are for the r²SCAN+rVV10 structures, as PBEsol's on a fine k-mesh plus the hybrid's change from it on a coarse one.", "definitions": "A formula unit is that of the undoped host, SrTiO₃, with its share of any added or missing atoms. Energies have no zero-point or thermal part, and no surfaces. A cell's framework is the bonds of the cations on Ti's sites, up to 1.3 times each one's mean length. The cell counts as its phase while it keeps most of the ideal framework's bonds, gains few others, and keeps roughly its shape, so it may be tilted, distorted, or rebuilt around a dopant. Coordinations are Hoppe's effective ones. Other compounds of these elements, which weren't tried, may lie lower.", "known_errors": ["These energies have no check against measurements for such oxides.", "In four cases, finer k-meshes moved these energies by up to 1.5 meV per formula unit (6% of that difference), and HSE06's by up to 4 meV (1% of that one).", "A doped cell is one arrangement, and not an average over them. So the arrangement, and the cell's shape, can decide the sign of a change, and of a trend with the share.", "The learned potential slightly favours polar forms. Of the first 135 cells that were searched again from another seed, two ended lower, by 1 and 4 meV per formula unit. "], "a_formula_unit_could_split_into": {"perovskite SrTiO₃": 0.5, "perovskite CaZrO₃": 0.5}, "its energy over the compounds into which it could split, in meV per formula unit": {"r²SCAN+rVV10": 157.4, "PBEsol": 140.4, "LDA": 157.6, "HSE06": 144.4, "methods_agree_on_the_sign": "yes"}, "each_phase_in_r²SCAN+rVV10": {"perovskite": {"space_group": "P1", "a_b_c_A": [3.971, 3.964, 3.947], "volume_per_formula_unit_A3": 62.14, "mean_bond_A_and_coordination": {"Sr": [2.642, 8.4], "Ca": [2.511, 7.3], "Ti": [1.953, 5.5], "Zr": [2.08, 6.0]}, "framework's_bonds": {"ideal": 48, "lost": 0, "new": 0}, "largest_shift_from_an_ideal_site_A": 0.73, "HSE06_gap_eV": 4.33}, "perovskite SrTiO₃": {"space_group": "Cc", "a_b_c_A": [3.899, 3.899, 3.894], "volume_per_formula_unit_A3": 59.2, "mean_bond_A_and_coordination": {"Sr": [2.743, 11.7], "Ti": [1.949, 5.9]}, "framework's_bonds": {"ideal": 24, "lost": 0, "new": 0}, "largest_shift_from_an_ideal_site_A": 0.13, "HSE06_gap_eV": 3.49}, "perovskite CaZrO₃": {"space_group": "Pnma", "a_b_c_A": [4.003, 4.003, 3.995], "volume_per_formula_unit_A3": 63.97, "mean_bond_A_and_coordination": {"Ca": [2.438, 6.3], "Zr": [2.098, 6.0]}, "framework's_bonds": {"ideal": 24, "lost": 0, "new": 0}, "largest_shift_from_an_ideal_site_A": 0.65, "HSE06_gap_eV": 5.68}}, "run_times": ["a search with the learned potential PET-MAD, 3 runs (20 to 40 atoms): 64 to 277 s each on 16 vCPUs (AMD EPYC).", "PBEsol relaxation in VASP, 5 runs (40 atoms): 236 to 1,223 s each on 32 vCPUs (AMD EPYC).", "PBEsol forces on displaced atoms in VASP, 13 runs (40 atoms): 1,246 to 2,330 s each on 32 vCPUs (AMD EPYC, Intel Xeon).", "r²SCAN+rVV10 relaxation in VASP (40 atoms): 938 s on 32 vCPUs (AMD EPYC).", "PBEsol permittivity and Born charges by perturbation theory in VASP, 2 runs (40 atoms): 1,621 to 1,721 s each on 32 vCPUs (AMD EPYC, Intel Xeon).", "r²SCAN+rVV10 forces on displaced atoms in VASP, 8 runs (40 atoms): 922 to 1,312 s each on 32 vCPUs (AMD EPYC).", "r²SCAN+rVV10 relaxation under constant forces in VASP, 5 runs (40 atoms): 617 to 2,293 s each on 32 vCPUs (AMD EPYC, Intel Xeon).", "r²SCAN+rVV10 levels on a fine mesh in VASP (40 atoms): 750 s on 32 vCPUs (Intel Xeon).", "PBEsol relaxation under constant forces in VASP, 2 runs (40 atoms): 491 to 868 s each on 32 vCPUs (AMD EPYC).", "PBEsol levels on a fine mesh in VASP, 2 runs (40 atoms): 479 to 756 s each on 32 vCPUs (AMD EPYC, Intel Xeon).", "LDA relaxation in VASP (40 atoms): 439 s on 32 vCPUs (AMD EPYC).", "LDA forces on displaced atoms in VASP, 3 runs (40 atoms): 804 to 2,173 s each on 32 vCPUs (AMD EPYC, Intel Xeon).", "LDA permittivity and Born charges by perturbation theory in VASP (40 atoms): 1,270 s on 32 vCPUs (AMD EPYC).", "LDA relaxation under constant forces in VASP, 2 runs (40 atoms): 485 to 499 s each on 32 vCPUs (AMD EPYC, Intel Xeon).", "LDA levels on a fine mesh in VASP (40 atoms): 626 s on 32 vCPUs (AMD EPYC).", "HSE06 single point in VASP, 3 runs (20 to 40 atoms): 371 to 1,185 s each on 32 vCPUs (AMD EPYC).", "dielectric-dependent hybrid single point in VASP (40 atoms): 845 s on 32 vCPUs (Intel Xeon).", "PBEsol relaxation in VASP, 4 runs (20 atoms): 86 to 316 s each on 16 vCPUs (AMD EPYC, Intel Xeon).", "PBEsol forces on displaced atoms in VASP, 4 runs (20 atoms): 560 to 1,289 s each on 16 vCPUs (AMD EPYC).", "r²SCAN+rVV10 relaxation in VASP, 3 runs (20 atoms): 293 to 1,237 s each on 16 vCPUs (AMD EPYC).", "PBEsol permittivity and Born charges by perturbation theory in VASP, 2 runs (20 atoms): 764 to 1,308 s each on 16 vCPUs (AMD EPYC).", "r²SCAN+rVV10 forces on displaced atoms in VASP, 5 runs (20 atoms): 593 to 871 s each on 16 vCPUs (AMD EPYC).", "LDA relaxation in VASP, 2 runs (20 atoms): 154 to 856 s each on 16 vCPUs (AMD EPYC).", "LDA forces on displaced atoms in VASP, 3 runs (20 atoms): 135 to 442 s each on 16 vCPUs (AMD EPYC).", "PBEsol levels on a fine mesh in VASP, 2 runs (20 atoms): 126 to 176 s each on 16 vCPUs (AMD EPYC)."]}